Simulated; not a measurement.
{"property": "nucleation of a metal on a surface: a small cluster, flat against heaped", "metal": "In", "atoms": 3, "substrate": "Al(111)", "series": ["In clusters on Al(111), by the number of atoms", "Clusters of 3 atoms on Al(111), by the metal", "Clusters of 3 In atoms, by the substrate"], "slab": "The slab was cut from the bulk crystal, and its lowest 32 atoms are held. Its cell has 64 atoms.", "method": "Plane-wave PAW DFT, with a dipole correction, a 3×3 k-mesh and 0.15 eV of Gaussian smearing, from which the energies are extrapolated to none. r²SCAN+rVV10 (cutoff 450 eV) chose the structures. RPBE (420 eV) and PBEsol (420 eV) relaxed those again wherever they give a value, with no wider search. Each of these has its own lattice constant. In the DFT code each final energy had a search for lower electronic states with collinear spins, which doesn't try every magnetic order. There is no spin–orbit, zero-point or thermal term, and no vibrations were calculated. The free atom is in each method's lowest state, which needn't be the real atom's.", "search": "The learned potentials PET-MAD-S v1.6.0 and PET-OMat-S v1.0.0 (with D3) relaxed 200 random, grown and altered starts, and any that split or came within 4.3 Å of its periodic image was dropped. r²SCAN+rVV10 at 450 eV on a 2×2 k-mesh shifted off Γ began to relax 10 of their low structures, and went on with 7, of which 4 had the full settings. A potential also chose some of the relaxations' steps, but every structure here ends on DFT's own forces (at most 0.06 eV/Å, or 0.08 in the other relaxed methods).", "definitions": "A cluster is heaped if an atom sits on top of others, or stands over 1.2 Å above one and clearly further from the slab, so an upright one counts. Any other is called flat, and can be tilted, puckered or even three-dimensional. Either may be a saddle. One under which a bond of the slab has parted counts apart, as reacted. Reactions, alloying and defects weren't searched for. But for their difference, the energies are of the lower of flat and heaped, and a positive binding is a gain.", "known_errors": "This method missed our own marks against measurements. In r²SCAN+rVV10, dimers' binding on metals had a median error of 47% (0.09 eV; always guessing the measured median gives 34%), too strong in 6 of 14, with the right sign in 10 of 11 changes over 0.1 eV. Lone atoms' binding, nearly all on metals, had a median error of 26% (0.53 eV; always guessing the measured median gives 15%), too strong in 21 of 26, with the right sign in 48 of 62 changes over 0.1 eV. Whether the flat cluster of six is the lower gave the observed wetting in 50 of 59 pairs, and wrongly said 'wets' in 9 and 'does not wet' in 0, while guessing that metals alone are wetted gets 50. No nitride, silica or passivated face was among these. A search of twice the effort from another seed, on 25 random pairs of this sort, ended over 0.1 eV lower for 8 of 129 structures and as much higher for 1 (by at most 1.2 eV, or 11% of that one's binding against free atoms). It found 6 forms that the first hadn't, and missed 3. With a denser mesh (and a metal one layer thicker) or a wider sheet, the binding per atom of 12 clusters of four against free atoms moved by at most 0.09 eV (2%). Heaped less flat moved by at most 0.11 eV (10% of its mean size), but for one case whose new search missed the lowest heap, by 2.0 eV.", "energies_eV": {"heaped less flat, for the whole cluster (positive if flat is lower)": {"r²SCAN+rVV10": 0.81, "RPBE": 0.63, "PBEsol": 0.84}, "binding per atom, against lone adatoms": {"r²SCAN+rVV10": 0.17, "RPBE": 0.09, "PBEsol": 0.17}, "binding of the last atom, against a lone adatom": {"r²SCAN+rVV10": 0.31, "RPBE": 0.17, "PBEsol": 0.31}, "binding per atom, against free atoms": {"r²SCAN+rVV10": 2.58, "RPBE": 2.0, "PBEsol": 2.68}}, "agreement_on_the_sign": {"heaped less flat, for the whole cluster (positive if flat is lower)": "all 3 methods agree", "binding per atom, against lone adatoms": "all 3 methods agree"}, "structures_in_r²SCAN+rVV10": {"surface_cell_ang": [[11.28, 0.0], [5.64, 9.77]], "flat": {"shape": "planar", "raised_atoms": 0, "distances_between_neighbours_ang": [3.14, 3.14, 3.15], "each_atom's_nearest_in_the_slab_ang": ["Al 2.84, Al 2.99, Al 3.00", "Al 2.84, Al 3.00, Al 3.00", "Al 2.84, Al 2.99, Al 3.00"], "heights_over_the_clean_slab's_highest_atom_but_H_ang": [2.4, 2.4, 2.4], "largest_move_of_a_slab_atom_but_H_ang": 0.05, "atoms'_Hirshfeld_moments_muB": [0.0, 0.0, 0.0], "moment_of_the_cell_muB": 0.0, "work_function_eV": 4.14, "binding_within_the_cluster_lifted_off_and_frozen_eV": 3.01, "binding_of_that_frozen_cluster_to_the_slab_eV": 4.73, "distance_to_its_periodic_image_ang": 8.1, "atoms_from_its_middle_ang": ["In 0.00 1.82 0.00", "In -1.57 -0.90 0.00", "In 1.57 -0.91 0.00"], "nearest_slab_atoms_ang": ["Al 2.87 -1.65 -2.41", "Al -2.86 -1.65 -2.41", "Al 0.01 3.31 -2.41", "Al 0.00 -1.67 -2.44", "Al -1.44 0.84 -2.43", "Al 1.45 0.84 -2.43"]}, "heaped": {"shape": "planar", "raised_atoms": 1, "distances_between_neighbours_ang": [2.99, 3.0, 3.2], "each_atom's_nearest_in_the_slab_ang": ["Al 2.84, Al 2.84, Al 2.89", "Al 2.83, Al 2.83, Al 2.92", "Al 4.95"], "heights_over_the_clean_slab's_highest_atom_but_H_ang": [2.27, 2.28, 4.81], "largest_move_of_a_slab_atom_but_H_ang": 0.15, "atoms'_Hirshfeld_moments_muB": [0.0, 0.0, 0.0], "moment_of_the_cell_muB": 0.0, "work_function_eV": 3.92, "binding_within_the_cluster_lifted_off_and_frozen_eV": 3.11, "binding_of_that_frozen_cluster_to_the_slab_eV": 3.82, "distance_to_its_periodic_image_ang": 8.7, "atoms_from_its_middle_ang": ["In 1.38 -0.81 -0.85", "In -1.39 0.80 -0.84", "In 0.01 0.01 1.69"], "nearest_slab_atoms_ang": ["Al -2.86 -0.06 -3.10", "Al -1.38 2.50 -3.10", "Al 1.43 -2.53 -3.10", "Al 2.90 0.02 -3.10", "Al 0.02 -0.01 -3.26"]}}, "lone_adatom": {"binding_against_the_free_atom_eV": {"r²SCAN+rVV10": 2.41, "RPBE": 1.91, "PBEsol": 2.51}, "in_r²SCAN+rVV10": {"each_atom's_nearest_in_the_slab_ang": ["Al 2.88, Al 2.88, Al 2.89"], "heights_over_the_clean_slab's_highest_atom_but_H_ang": [2.28], "largest_move_of_a_slab_atom_but_H_ang": 0.09, "atoms'_Hirshfeld_moments_muB": [0.0], "moment_of_the_cell_muB": 0.0, "work_function_eV": 4.09}}, "free_atom's_unpaired_electrons": {"r²SCAN+rVV10": 1.0, "RPBE": 1.0, "PBEsol": 1.0}, "clean_slab_in_r²SCAN+rVV10": {"work_function_eV": 4.14}, "other_runs": "Those of the lone adatom, the clean slab and the other references are in this pair's record of two atoms, and each smaller cluster's in its own.", "run_times": ["search for a cluster's structures on the learned potential PET-MAD-S v1.6.0 (67 atoms): 225 s on 8 vCPUs (Intel Xeon).", "search for a cluster's structures on the learned potential PET-OMat-S v1.0.0 (67 atoms): 161 s on 8 vCPUs (Intel Xeon).", "r²SCAN+rVV10 points of a first look at a cluster (first steps chosen on PET-MAD-S v1.6.0, corrected to them), in the DFT code, 6 runs (67 atoms): 38 to 173 s each on 8 vCPUs (AMD EPYC, Intel Xeon).", "r²SCAN+rVV10 points of a first look at a cluster (first steps chosen on PET-OMat-S v1.0.0, corrected to them), in the DFT code, 4 runs (67 atoms): 34 to 66 s each on 8 vCPUs (AMD EPYC, AMD EPYC 9755, Intel Xeon).", "r²SCAN+rVV10 points that relax a cluster (first steps chosen on PET-MAD-S v1.6.0, corrected to them), in the DFT code (67 atoms): 92 s on 8 vCPUs (AMD EPYC).", "r²SCAN+rVV10 points that relax a cluster, with the search for lower states (first steps chosen on PET-MAD-S v1.6.0, corrected to them), in the DFT code, 4 runs (67 atoms): 103 to 345 s each on 16 vCPUs (AMD EPYC, Intel Xeon).", "RPBE points that relax a cluster, with the search for lower states (first steps chosen on PET-MAD-S v1.6.0, corrected to them), in the DFT code, 2 runs (67 atoms): 104 to 136 s each on 16 vCPUs (Intel Xeon).", "PBEsol points that relax a cluster, with the search for lower states (first steps chosen on PET-MAD-S v1.6.0, corrected to them), in the DFT code, 2 runs (67 atoms): 153 to 416 s each on 16 vCPUs (Intel Xeon).", "r²SCAN+rVV10 single points of a cluster lifted off its slab, with the search for lower states, in the DFT code, 2 runs (3 atoms): 639 to 650 s each on 8 vCPUs (Intel Xeon)."]}